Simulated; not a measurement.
{"formula": "Ta7Te12", "space_group": "C2/m", "property": "orbital make-up of the electronic states", "method": {"name": "r²SCAN+rVV10, with Löwdin's projections of the states", "program": "our DFT code", "known_error": "In our tests on 61 crystals, our DFT code and VASP agreed within 0.05 eV on a centre and 1 point on a share nine times in ten, but another choice of orbitals often changes a share by 10 to 60% of itself, and typically moves a centre by 0.1 eV, or by 0.3 for an early metal's d and 0.7 for a metal's p."}, "notes": ["Our DFT code projects the states on free atoms' orbitals, made orthogonal by Löwdin's method, and our own script averages over energy, so counts and shares are approximate.", "The values leave out spin–orbit coupling.", "The remaining notes are on the crystal's structure and ground state.", "The magnetic orders were compared without spin–orbit coupling, which is strong on Ta, and can change which is lowest.", "r²SCAN+rVV10 can give a metal moments that are too large, or that the real one lacks, and can choose the wrong order."], "caution": "The crystal's structure or ground state is in some doubt; see the notes after the results.", "values": {"filled_shells": null, "shares_at_the_fermi_level_percent": null}, "structure": {"cell": {"a": 6.393, "b": 11.073, "c": 14.142, "beta": 98.66}, "sites": [["Ta", "2a", 0, 0, 0], ["Ta", "4i", 0.0826, 0, 0.2481], ["Ta", "8j", 0.0835, 0.3333, 0.2503], ["Te", "4i", 0.2052, 0, 0.6213], ["Te", "4i", 0.3003, 0, 0.8795], ["Te", "8j", 0.2105, 0.1702, 0.1205], ["Te", "8j", 0.208, 0.3343, 0.6213]], "relaxed_in": "r²SCAN+rVV10", "starting_structure": "a guess, made by putting other elements into another crystal's structure, and relaxing or resizing it with learned potentials"}, "ground_state": {"method": "r²SCAN+rVV10", "program": "our DFT code", "energy_above_hull_meV_per_atom": 66, "magnetic_order": "ferromagnetic", "kind_of_order_is_decided_in_this_method": false}, "notes_on_the_results": {"notes": ["A run for this analysis departs from the ground state's: a moment differs by 0.18 μB. So one of the two isn't converged, or they are in different states. For that reason its figures, which follow, don't count as the crystal's values. Filled states per atom, of the shells that this analysis covers, with their centre, and in brackets their mean energies around the 10% and the 90% mark: Ta 5d, 4.2 electrons at −2.37 eV (−7.10 to −0.31); Te 5s, 1.8 electrons at −11.59 eV (−12.75 to −7.82); Te 5p, 4.2 electrons at −3.28 eV (−5.60 to −1.23). Energies are from the Fermi level, and states are counted down to −17 eV. A shell may have gaps between its marks, and a little weight in a distant band can pull either one far out.", "A run for this analysis departs from the ground state's: a moment differs by 0.18 μB. So one of the two isn't converged, or they are in different states. For that reason its figures, which follow, don't count as the crystal's values. States at the Fermi level, per eV and per atom of each element: Ta 5d 0.863, Te 5s 0.010 and Te 5p 0.138. So the states there are 73% Ta 5d, 1% Te 5s, 20% Te 5p and 5% in other orbitals. All the states, of both spins, per eV and atom: 0.433 at the Fermi level. Below it they average 0.659 over 0.3 eV and 0.665 over 1.5 eV, and above it 0.347 and 0.269. Within 1.5 eV of the Fermi level, and averaged over about 0.1 eV, that density is highest (0.98) at −0.50 eV, and stays above half of that from −0.68 to −0.03 eV. It is lowest (0.16) at +0.50 eV.", "The remaining notes are on the crystal's structure and ground state.", "The magnetic order is undecided, since the lowest states are too close to rank with confidence."]}, "run_times": {"this_property": ["Our DFT code, r²SCAN+rVV10 single point with density of states, 2 runs (19 atoms, 720-point k-mesh for the density of states, spin-polarised): 7.7 min (147 k-points) and 8.8 min (400 k-points) on 16 vCPUs (AMD EPYC)."]}}